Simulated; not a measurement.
{"series": "Ordered monolayers: R–SH → RS* + ½ H₂; bare Ir(111); 4.49 molecules per nm²", "what_changes": "the tail", "about": "These values are gathered from the members' own records, and the series may have further members that aren't given here. A pair of members is compared in the methods that have both. The methods disagree on it if two put it in opposite orders, each by more than any stated margin, and it's otherwise too close to tell if one is within that margin. Signs are counted likewise. A percentage is null where the mean size is within the margin. Agreement between methods doesn't show that they're right.", "quantities": [{"quantity": "the energy of the equation, per molecule, in eV", "methods_and_checks": ["Plane-wave PAW DFT in VASP 6.6.1, at 0 K with no vibrations. rev-vdW-DF2 relaxed the structures, and r²SCAN+rVV10, optB88-vdW and BEEF-vdW are single points on those. These calculations missed our marks against measured monolayers, as their changes of work function are off by 69 to 87%, mostly too negative, and their energies are unchecked. A second, harder search of 55 random layers found a packing over 0.1 eV lower for 3 of them, by up to 0.3 eV (16%). It moved their changes of work function, which depend strongly on the packing, by about 0.14 eV (12%) on average, and by up to 1.6 eV."], "members": [{"member": "R = ethyl", "rev-vdW-DF2": -1.8, "r²SCAN+rVV10": -1.94, "optB88-vdW": -1.77, "BEEF-vdW": -1.36}, {"member": "R = butyl", "rev-vdW-DF2": -1.98, "r²SCAN+rVV10": -2.13, "optB88-vdW": -2.01, "BEEF-vdW": -1.5}, {"member": "R = phenyl", "rev-vdW-DF2": -1.73, "r²SCAN+rVV10": -1.92, "optB88-vdW": -1.77, "BEEF-vdW": -1.18}, {"member": "R = benzyl", "rev-vdW-DF2": -2.02, "r²SCAN+rVV10": -2.2, "optB88-vdW": -2.09, "BEEF-vdW": -1.5}, {"member": "R = octyl", "rev-vdW-DF2": -2.35, "r²SCAN+rVV10": -2.5, "optB88-vdW": -2.52, "BEEF-vdW": -1.8}, {"member": "R = 11-aminoundecyl", "rev-vdW-DF2": -2.72, "r²SCAN+rVV10": -2.89, "optB88-vdW": -3.03, "BEEF-vdW": -2.09}, {"member": "R = 11-hydroxyundecyl", "rev-vdW-DF2": -2.7, "r²SCAN+rVV10": -2.87, "optB88-vdW": -3.01, "BEEF-vdW": -2.1}, {"member": "R = undec-10-enyl", "rev-vdW-DF2": -2.57, "r²SCAN+rVV10": -2.74, "optB88-vdW": -2.83, "BEEF-vdW": -1.96}, {"member": "R = undecyl", "rev-vdW-DF2": -2.59, "r²SCAN+rVV10": -2.75, "optB88-vdW": -2.87, "BEEF-vdW": -2.0}, {"member": "R = 12,12,12-trifluorododecyl", "rev-vdW-DF2": -2.71, "r²SCAN+rVV10": -2.91, "optB88-vdW": -3.06, "BEEF-vdW": -2.09}, {"member": "R = biphenyl-4-yl", "rev-vdW-DF2": -2.07, "r²SCAN+rVV10": -2.29, "optB88-vdW": -2.23, "BEEF-vdW": -1.31}, {"member": "R = dodecyl", "rev-vdW-DF2": -2.7, "r²SCAN+rVV10": -2.86, "optB88-vdW": -3.02, "BEEF-vdW": -2.1}, {"member": "R = octadecyl", "rev-vdW-DF2": -3.19, "r²SCAN+rVV10": -3.38, "optB88-vdW": -3.72, "BEEF-vdW": -2.38}], "agreement": {"margin": 0.1, "all methods": {"on_each_member's_sign": {"agree": 13, "disagree": 0}, "on_each_pair's_order": {"agree": 62, "disagree": 2, "too_close_to_tell": 14}}, "r²SCAN+rVV10 against rev-vdW-DF2": {"on_each_member's_sign": {"agree": 13, "disagree": 0}, "on_each_pair's_order": {"agree": 67, "disagree": 0, "too_close_to_tell": 11}, "mean_difference": -0.173, "mean_absolute_difference_as_percent_of_the_mean_size": 7.2, "mean_absolute_difference_in_changes_between_members_as_percent_of_their_mean_size": 5.1}, "optB88-vdW against rev-vdW-DF2": {"on_each_member's_sign": {"agree": 13, "disagree": 0}, "on_each_pair's_order": {"agree": 67, "disagree": 0, "too_close_to_tell": 11}, "mean_difference": -0.215, "mean_absolute_difference_as_percent_of_the_mean_size": 9.2, "mean_absolute_difference_in_changes_between_members_as_percent_of_their_mean_size": 36.4}, "BEEF-vdW against rev-vdW-DF2": {"on_each_member's_sign": {"agree": 13, "disagree": 0}, "on_each_pair's_order": {"agree": 62, "disagree": 0, "too_close_to_tell": 16}, "mean_difference": 0.597, "mean_absolute_difference_as_percent_of_the_mean_size": 24.9, "mean_absolute_difference_in_changes_between_members_as_percent_of_their_mean_size": 22.2}}}, {"quantity": "the change of work function, in eV", "methods_and_checks": ["Plane-wave PAW DFT in VASP 6.6.1, at 0 K with no vibrations. rev-vdW-DF2 relaxed the structures, and r²SCAN+rVV10, optB88-vdW and BEEF-vdW are single points on those. These calculations missed our marks against measured monolayers, as their changes of work function are off by 69 to 87%, mostly too negative, and their energies are unchecked. A second, harder search of 55 random layers found a packing over 0.1 eV lower for 3 of them, by up to 0.3 eV (16%). It moved their changes of work function, which depend strongly on the packing, by about 0.14 eV (12%) on average, and by up to 1.6 eV."], "members": [{"member": "R = ethyl", "rev-vdW-DF2": -2.12, "r²SCAN+rVV10": -2.1, "optB88-vdW": -2.06, "BEEF-vdW": -1.94}, {"member": "R = butyl", "rev-vdW-DF2": -2.12, "r²SCAN+rVV10": -2.09, "optB88-vdW": -2.06, "BEEF-vdW": -1.95}, {"member": "R = phenyl", "rev-vdW-DF2": -2.07, "r²SCAN+rVV10": -2.06, "optB88-vdW": -2.02, "BEEF-vdW": -1.9}, {"member": "R = benzyl", "rev-vdW-DF2": -2.03, "r²SCAN+rVV10": -1.99, "optB88-vdW": -1.97, "BEEF-vdW": -1.86}, {"member": "R = octyl", "rev-vdW-DF2": -2.12, "r²SCAN+rVV10": -2.09, "optB88-vdW": -2.06, "BEEF-vdW": -1.95}, {"member": "R = 11-aminoundecyl", "rev-vdW-DF2": -2.36, "r²SCAN+rVV10": -2.35, "optB88-vdW": -2.3, "BEEF-vdW": -2.18}, {"member": "R = 11-hydroxyundecyl", "rev-vdW-DF2": -2.37, "r²SCAN+rVV10": -2.36, "optB88-vdW": -2.31, "BEEF-vdW": -2.18}, {"member": "R = undec-10-enyl", "rev-vdW-DF2": -1.8, "r²SCAN+rVV10": -1.76, "optB88-vdW": -1.75, "BEEF-vdW": -1.63}, {"member": "R = undecyl", "rev-vdW-DF2": -2.09, "r²SCAN+rVV10": -2.07, "optB88-vdW": -2.04, "BEEF-vdW": -1.93}, {"member": "R = 12,12,12-trifluorododecyl", "rev-vdW-DF2": -0.29, "r²SCAN+rVV10": -0.26, "optB88-vdW": -0.23, "BEEF-vdW": -0.11}, {"member": "R = biphenyl-4-yl", "rev-vdW-DF2": -2.19, "r²SCAN+rVV10": -2.18, "optB88-vdW": -2.13, "BEEF-vdW": -2.01}, {"member": "R = dodecyl", "rev-vdW-DF2": -2.12, "r²SCAN+rVV10": -2.1, "optB88-vdW": -2.07, "BEEF-vdW": -1.95}, {"member": "R = octadecyl", "rev-vdW-DF2": -2.12, "r²SCAN+rVV10": -2.1, "optB88-vdW": -2.07, "BEEF-vdW": -1.95}], "agreement": {"margin": 0.3, "all methods": {"on_each_member's_sign": {"agree": 12, "disagree": 0, "too_close_to_tell": 1}, "on_each_pair's_order": {"agree": 22, "disagree": 0, "too_close_to_tell": 56}}, "r²SCAN+rVV10 against rev-vdW-DF2": {"on_each_member's_sign": {"agree": 12, "disagree": 0, "too_close_to_tell": 1}, "on_each_pair's_order": {"agree": 22, "disagree": 0, "too_close_to_tell": 56}, "mean_difference": 0.0223, "mean_absolute_difference_as_percent_of_the_mean_size": 1.1, "mean_absolute_difference_in_changes_between_members_as_percent_of_their_mean_size": 3.0}, "optB88-vdW against rev-vdW-DF2": {"on_each_member's_sign": {"agree": 12, "disagree": 0, "too_close_to_tell": 1}, "on_each_pair's_order": {"agree": 22, "disagree": 0, "too_close_to_tell": 56}, "mean_difference": 0.0562, "mean_absolute_difference_as_percent_of_the_mean_size": 2.8, "mean_absolute_difference_in_changes_between_members_as_percent_of_their_mean_size": 1.2}, "BEEF-vdW against rev-vdW-DF2": {"on_each_member's_sign": {"agree": 12, "disagree": 0, "too_close_to_tell": 1}, "on_each_pair's_order": {"agree": 22, "disagree": 0, "too_close_to_tell": 56}, "mean_difference": 0.174, "mean_absolute_difference_as_percent_of_the_mean_size": 8.8, "mean_absolute_difference_in_changes_between_members_as_percent_of_their_mean_size": 2.0}}}]}